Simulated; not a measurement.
{"series": "Paramagnetic defects on a site of O in polar orthorhombic HfO₂, at the charge -1", "what_changes": "what is there (a small v is a vacancy)", "about": "These values are gathered from the members' own records, and the series may have further members that aren't given here. A pair of members is compared in the methods that have both. The methods disagree on it if two put it in opposite orders, each by more than any stated margin, and it's otherwise too close to tell if one is within that margin. Signs are counted likewise. A percentage is null where the mean size is within the margin. Agreement between methods doesn't show that they're right.", "quantities": [{"quantity": "the principal hyperfine coupling of ¹⁷⁷Hf, for the shell and along the axis where it's largest in HSE06, in MHz", "methods_and_checks": ["These are calculated by DFT in VASP, in HSE06, a dielectric-dependent PBE0, r²SCAN and PBEsol, all at HSE06's static structure, with no spin–orbit coupling. Even in the hybrids, a small isotropic part can be off by tens of per cent or more for that reason, as each record's tests on radicals show. Each cell has one k-point. For the same spin density a coupling goes as 1/S. Against measured couplings, HSE06's median error in size was 7% for nuclei other than transition-metal guests' own, which passed our check, and 39% for those, which missed it: d³ and d⁵ ions were too small, and the d⁷ and d⁸ ions of Co, Ni and Cu too large."], "members": [{"member": "C_O, S = 1/2", "note": "on site 2 of O's 2 kinds (4 Hf at a mean 2.18 Å in the crystal); its own record has a further note", "HSE06": 106.0, "DD-PBE0": 104.0, "r²SCAN": 102.0, "PBEsol": 85.1}, {"member": "v_O, S = 1/2", "note": "on site 2 of O's 2 kinds (4 Hf at a mean 2.18 Å in the crystal); its own record has a further note", "HSE06": 85.3, "DD-PBE0": 82.8, "r²SCAN": 88.7}]}, {"quantity": "the principal hyperfine coupling of ¹⁷O, for the shell and along the axis where it's largest in HSE06, in MHz", "methods_and_checks": ["These are calculated by DFT in VASP, in HSE06, a dielectric-dependent PBE0, r²SCAN and PBEsol, all at HSE06's static structure, with no spin–orbit coupling. Even in the hybrids, a small isotropic part can be off by tens of per cent or more for that reason, as each record's tests on radicals show. Each cell has one k-point. For the same spin density a coupling goes as 1/S. Against measured couplings, HSE06's median error in size was 7% for nuclei other than transition-metal guests' own, which passed our check, and 39% for those, which missed it: d³ and d⁵ ions were too small, and the d⁷ and d⁸ ions of Co, Ni and Cu too large."], "members": [{"member": "C_O, S = 1/2", "note": "on site 2 of O's 2 kinds (4 Hf at a mean 2.18 Å in the crystal); its own record has a further note", "HSE06": -54.1, "DD-PBE0": -53.6, "r²SCAN": -57.9, "PBEsol": -50.5}, {"member": "v_O, S = 1/2", "note": "on site 2 of O's 2 kinds (4 Hf at a mean 2.18 Å in the crystal); its own record has a further note", "HSE06": -21.6, "DD-PBE0": -21.5, "r²SCAN": -24.9, "PBEsol": -19.0}], "agreement": {"margin": 1.0, "all methods": {"on_each_member's_sign": {"agree": 2, "disagree": 0}, "on_each_pair's_order": {"agree": 1, "disagree": 0}}, "DD-PBE0 against HSE06": {"on_each_member's_sign": {"agree": 2, "disagree": 0}, "on_each_pair's_order": {"agree": 1, "disagree": 0}, "mean_difference": 0.3, "mean_absolute_difference_as_percent_of_the_mean_size": 0.8, "mean_absolute_difference_in_changes_between_members_as_percent_of_their_mean_size": 1.2}, "r²SCAN against HSE06": {"on_each_member's_sign": {"agree": 2, "disagree": 0}, "on_each_pair's_order": {"agree": 1, "disagree": 0}, "mean_difference": -3.55, "mean_absolute_difference_as_percent_of_the_mean_size": 9.4, "mean_absolute_difference_in_changes_between_members_as_percent_of_their_mean_size": 1.5}, "PBEsol against HSE06": {"on_each_member's_sign": {"agree": 2, "disagree": 0}, "on_each_pair's_order": {"agree": 1, "disagree": 0}, "mean_difference": 3.1, "mean_absolute_difference_as_percent_of_the_mean_size": 8.2, "mean_absolute_difference_in_changes_between_members_as_percent_of_their_mean_size": 3.1}}}]}